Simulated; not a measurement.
{"subject": "Segregation of Ti to the Σ5 (001) twist boundary of Rh (fcc)", "series": ["Guests at the Σ5 (001) twist boundary of Rh (fcc), in which the guest changes", "Ti at the grain boundaries of Rh (fcc), in which the boundary changes", "Ti at the Σ5 (001) twist boundary of fcc metals, in which the host changes"], "method": "Plane-wave PAW r²SCAN, at a cutoff of 450 eV, with no spin–orbit coupling, zero-point energy or entropy. The periodic cell has 150 sites and one guest for every 0.72 nm² of the boundary, 8.5 Å from its images. Its size is fixed, and its second boundary, whose atoms are held, is 13.6 Å away. The learned potential PET-MAD proposed forms at the boundary from 35 starts. r²SCAN relaxed 13 of those forms, mostly the likeliest to be lowest. The perfect crystal, in a cell of 108 sites, was searched likewise. The starts had the guest both on sites and in holes, and an atom that it replaces goes to the perfect crystal. The boundary has more symmetry than the whole cell, so some of the forms that were relaxed may be near copies. Only the lowest of any that match is listed. A guest beside a vacancy wasn't tried, and a large one may lie lower there. Relaxations ran to 0.015 eV/Å, looser than the program's default, on 5 k-points with a Gaussian smearing of 0.25 eV. Each energy is a single point on 27 k-points, at a smearing of 0.15 eV, with a search for lower electronic states, extrapolated to no smearing. In those the program solves a few k-points and interpolates to the rest, which isn't its default, and the search's trials take a coarser mesh. The other cells' meshes are about as dense. The other methods are such single points on r²SCAN's lowest structures, scaled to their own volume of Rh: PBEsol (360 eV, lengths × 0.9943) and RPBE (360 eV, lengths × 1.0142). Neighbours are an element's atoms up to 1.25 times as far as its nearest. A segregation energy is a form's energy less that of the guest's lowest form in the perfect crystal, so a negative one means that the boundary binds it. Whether the guest would dissolve or precipitate isn't tested.", "known_errors": "In our tests on 14 cases in metals, twice the area moved the lowest segregation energy by 0.04 eV on average (6% of the mean size, and at most 0.20 eV), and the change in the work of separation by 0.05 eV on average (5% of the mean size, and at most 0.39 eV). Harder searches on other potentials found a form over 0.05 eV lower, in the bulk or at the boundary, in none of 40 random cases, and on the faces in 1 of 40.", "lab_check": "This sort missed its lab check, of segregation energies in metals. Differences between guests' enthalpies in one metal were off by 0.43 eV, or 139% of their measured size. The median of three of our higher-energy boundaries stood for a polycrystal. Ours is the lowest site's energy at 0 K, while a measurement is made hot, and averages over many sites.", "clean_boundary": {"method": "r²SCAN", "crystal": "fcc", "sigma": 5, "disorientation_deg": 36.87, "energy_J_m2": 1.203, "excess_volume_A": 0.25, "work_of_separation_J_m2": 4.09, "roomiest_hole_radius_A": 2.0, "roomiest_hole_radius_in_the_bulk_A": 1.9, "repeat_in_coincidence_cells": 1, "found_by": "A search of 1,241 trials on interatomic potentials, ranked by the learned PET-MAD, varied the grains' slide, the boundary's number of atoms and its repeat, at the crystal's composition. r²SCAN relaxed the lowest candidates, and this is the lowest of those that ended soundly, or the simplest that ties with it. Another form lies within 3% of its energy."}, "in_the_perfect_crystal": [{"form": "in place of Rh", "r²SCAN": {"site_without_the_guest": {"neighbours": "12 Rh at a mean 2.69 Å", "Voronoi_volume_A3": 13.7}, "guest_to_neighbours_A": {"Rh": [2.67, 2.68, 2.68, 2.68, 2.68, 2.68, 2.68, 2.68, 2.68, 2.68, 2.68, 2.68]}, "guest_Voronoi_volume_A3": 13.5, "largest_move_of_the_host_A": 0.03, "guest_Bader_charge_e": 1.55}}], "at_the_boundary": [{"form": "in place of Rh, 3.0 Å from the plane", "r²SCAN": {"site_without_the_guest": {"neighbours": "12 Rh at a mean 2.69 Å", "Voronoi_volume_A3": 13.7}, "guest_to_neighbours_A": {"Rh": [2.6, 2.6, 2.61, 2.63, 2.66, 2.68, 2.71, 2.72, 2.72, 2.74, 2.75, 2.75]}, "guest_Voronoi_volume_A3": 13.6, "largest_move_of_the_host_A": 0.05, "guest_Bader_charge_e": 1.56, "segregation_energy_eV": -0.16}}, {"form": "in place of Rh, 3.0 Å from the plane (the tightest site)", "r²SCAN": {"site_without_the_guest": {"neighbours": "12 Rh at a mean 2.67 Å", "Voronoi_volume_A3": 13.5}, "guest_to_neighbours_A": {"Rh": [2.63, 2.63, 2.63, 2.63, 2.68, 2.68, 2.68, 2.68, 2.68, 2.68, 2.68, 2.68]}, "guest_Voronoi_volume_A3": 13.4, "largest_move_of_the_host_A": 0.03, "guest_Bader_charge_e": 1.54, "segregation_energy_eV": 0.04}}, {"form": "in place of Rh, 0.9 Å from the plane (the roomiest site)", "r²SCAN": {"site_without_the_guest": {"neighbours": "12 Rh at a mean 2.77 Å", "Voronoi_volume_A3": 15.3}, "guest_to_neighbours_A": {"Rh": [2.71, 2.71, 2.72, 2.72, 2.75, 2.76, 2.76, 2.76, 2.8, 2.8, 2.8, 2.81]}, "guest_Voronoi_volume_A3": 15.2, "largest_move_of_the_host_A": 0.04, "guest_Bader_charge_e": 1.56, "segregation_energy_eV": 0.08}}], "lowest_form": {"segregation_energy_eV": {"r²SCAN": -0.16, "PBEsol": -0.16, "RPBE": -0.14}, "agreement": "The methods agree on the sign. In r²SCAN, PBEsol and RPBE the boundary binds the guest. They span 0.02 eV, or 12% of the largest."}, "cohesion": {"method": "The cell is parted at the weakest cut that was found for the clean boundary (others may be as weak) by 13 Å of vacuum, with a dipole correction, and relaxed. The change in the work of separation is the guest's energy on the faces less that in its lowest form at the boundary (Rice and Wang's measure), so a positive one strengthens it and a negative one embrittles it. This is ideal brittle parting, with no plasticity, and it matters only as far as the guest gathers there. r²SCAN relaxed 2 of the potential's forms on the faces.", "lab_check": "This sort passed its lab check, of the sign of a guest's effect on cohesion in metals. Most of those measurements are loose, and the size of the change is unchecked.", "with_the_guest_in_its_lowest_form_on_or_just_under_either_face": {"form": "in place of Rh, 1.7 Å beneath the outermost plane of a face", "r²SCAN": {"site_without_the_guest": {"neighbours": "12 Rh at a mean 2.67 Å", "Voronoi_volume_A3": 13.4}, "guest_to_neighbours_A": {"Rh": [2.57, 2.57, 2.57, 2.57, 2.68, 2.68, 2.68, 2.68, 2.74, 2.74, 2.74, 2.74]}, "guest_Voronoi_volume_A3": 13.3, "largest_move_of_the_host_A": 0.04, "guest_Bader_charge_e": 1.57, "change_in_work_function_eV": -0.08, "segregation_energy_eV": -0.36}, "change_in_work_of_separation_eV_per_guest": {"r²SCAN": -0.2, "PBEsol": -0.17, "RPBE": -0.18}, "at_this_coverage": {"r²SCAN": {"J_m2": -0.04, "percent_of_the_clean_work": -1.1}}, "agreement": "The methods agree on the sign. In r²SCAN, PBEsol and RPBE it lowers the work of separation of the boundary. They span 0.03 eV, or 15% of the largest."}, "with_the_guest_left_where_that_cut_finds_it": "the same form"}, "structure": {"about": "The lowest form at the boundary, relaxed in r²SCAN, in Å, from the guest outwards. The boundary is normal to z.", "cell": [[6.009, 6.009, 0.0], [-6.009, 6.009, 0.0], [-1.795, 2.99, 29.013]], "atoms": "Ti 0.00 0.00 0.00; Rh -1.83 0.55 1.76; Rh -0.62 -1.83 1.75; Rh 1.83 -0.65 1.75; Rh -1.17 2.36 -0.06; Rh 2.39 1.17 -0.07; Rh -2.38 -1.23 -0.11; Rh 1.21 -2.43 -0.07; Rh -1.77 0.57 -1.97; Rh 0.61 1.77 -1.98; Rh 0.62 1.79 1.98; Rh -0.57 -1.82 -1.98; Rh 1.80 -0.62 -1.98; Rh 1.19 3.54 -0.07; Rh -3.58 1.16 -0.07; Rh 3.59 -1.20 -0.11; Rh -1.16 -3.62 -0.07; Rh 0.01 -0.03 -3.87; Rh 1.23 0.00 4.04; Rh -1.14 1.20 4.04; Rh -2.97 3.00 1.75; Rh -4.19 -0.67 1.74; Rh 4.20 0.57 1.75; Rh -0.62 4.21 1.75; Rh 3.03 2.99 1.74; Rh -2.36 -1.23 3.80; Rh -0.59 4.18 -1.98; Rh -4.20 -0.63 -1.98; Rh 4.22 0.59 -1.98; Rh -1.18 2.37 -3.88; Rh -2.99 -3.04 -1.99; Rh 0.62 -4.23 -1.98; Rh -2.38 -1.23 -3.88; Rh 2.41 1.17 -3.88; Rh 0.63 -4.23 1.99; Rh 0.08 -2.43 4.04; Rh 3.02 -3.04 -1.99; Rh 1.22 -2.42 -3.88; Rh 2.44 2.36 4.05; Rh 0.07 3.57 4.04; Rh 3.67 -1.23 3.82; Rh -3.61 1.18 -3.89; Rh 1.23 3.60 -3.89; Rh -1.19 -3.65 -3.90; Rh 3.64 -1.24 -3.90; Rh -3.57 2.35 4.04; Rh -0.57 -0.63 5.86; Rh -5.99 -0.01 -0.07; Rh 0.62 1.78 -5.78; Rh -1.79 0.58 -5.78; Rh -0.58 -1.84 -5.78; Rh 1.83 -0.63 -5.78; Rh 0.65 1.78 5.90; Rh -4.78 -0.01 4.04; Rh 1.86 -1.82 5.86; Rh 4.87 1.20 4.04; Rh -2.96 0.56 5.86; Rh 3.05 0.56 5.86; Rh -1.76 2.99 5.86; Rh -1.76 -3.02 5.86; Rh -0.59 4.17 -5.78; Rh -4.18 -0.63 -5.79; Rh 0.01 -6.04 -3.88; Rh -2.98 -3.03 -5.79; Rh 4.22 0.58 -5.79; Rh 0.63 -4.23 -5.78; Rh 3.02 -3.03 -5.79; Rh 0.65 -4.23 5.90; Rh 1.86 4.19 5.86; Rh 0.02 -0.02 -7.66; Rh 1.25 -0.03 7.77; Rh -1.17 1.17 7.77; Rh -0.57 5.38 5.86; Rh 0.04 -2.42 7.77; Rh -1.19 2.38 -7.70; Rh -2.39 -1.24 -7.70; Rh 2.43 1.19 -7.70; Rh 1.23 -2.43 -7.70; Rh -2.36 -1.23 7.78; Rh 2.46 2.38 7.77; Rh 0.04 3.59 7.78; Rh 1.23 3.57 -7.70; Rh -1.19 -3.63 -7.70; Rh 3.62 -1.24 -7.70; Rh -3.56 2.38 7.77; Rh -4.76 -0.03 7.77; Rh 4.84 1.17 7.77; Rh 2.43 -4.82 -7.70; Rh -2.36 4.78 7.78; Rh -1.76 0.56 -9.52; Rh 0.60 1.76 -9.52; Rh -0.55 -1.81 -9.52; Rh 1.81 -0.60 -9.51; Rh -0.56 -0.62 9.67; Rh 0.02 -6.03 -7.66; Rh 0.64 1.78 9.67; Rh 1.84 -1.84 9.67; Rh -2.97 0.57 9.67; Rh 3.04 0.57 9.67; Rh -1.76 2.98 9.68; Rh -1.76 -3.03 9.68; Rh -4.20 -0.60 -9.51; Rh 4.25 0.56 -9.52; Rh 0.60 -4.25 -9.52; Rh -2.98 -3.03 -9.76; Rh 3.03 -3.03 -9.76; Rh 1.84 4.17 9.67; Rh -0.56 5.39 9.67; Rh 5.46 -1.81 -9.52; Rh -5.37 1.78 9.67; Rh 0.02 -0.02 -11.56; Rh 1.24 -0.03 11.57; Rh -1.16 1.17 11.58; Rh 0.04 -2.43 11.58; Rh -2.37 -1.23 11.57; Rh 2.44 2.37 11.58; Rh -2.40 1.20 -11.81; Rh 1.24 2.41 -11.81; Rh 0.04 3.58 11.58; Rh -1.20 -2.44 -11.81; Rh 2.45 -1.23 -11.81; Rh -3.57 2.37 11.58; Rh -3.56 -1.23 -11.81; Rh 3.61 1.20 -11.81; Rh 1.24 -3.60 -11.81; Rh -4.77 -0.03 11.57; Rh 4.85 1.17 11.57; Rh -2.37 4.78 11.57; Rh 4.81 -2.44 -11.81; Rh 0.02 -6.03 -11.56; Rh -0.57 -0.63 13.47; Rh 0.63 1.78 13.47; Rh 1.84 -1.84 13.47; Rh -0.57 1.77 -13.63; Rh -1.77 -0.61 -13.63; Rh 0.62 -1.80 -13.63; Rh 1.81 0.58 -13.63; Rh -2.96 0.57 13.47; Rh 3.05 0.57 13.47; Rh -1.77 2.98 13.47; Rh -1.77 -3.03 13.47; Rh 1.84 4.17 13.47; Rh 0.62 4.20 -13.63; Rh -0.57 -4.24 -13.63; Rh 4.24 -0.61 -13.63; Rh -2.98 -3.02 -13.66; Rh 3.03 -3.02 -13.66; Rh -0.57 5.38 13.47; Rh -5.38 1.78 13.47; Rh 1.81 -5.43 -13.63"}, "run_times": ["relaxations with the learned potential PET-MAD, which propose the guest's sites, 3 runs (108 to 150 atoms): 91 to 324 s each on 16 vCPUs (AMD EPYC, Intel Xeon).", "r²SCAN relaxation, 19 runs (108 to 150 atoms): 90 to 892 s each on 8 vCPUs (AMD EPYC, Intel Xeon).", "r²SCAN single point, with a search for lower electronic states, in the DFT code, 3 runs (108 to 150 atoms): 33 to 117 s each on one H200.", "PBEsol stresses of the perfect crystal, for its lattice, in the DFT code (1 atoms): 6 s on 16 vCPUs (AMD EPYC).", "PBEsol single point, with a search for lower electronic states, in the DFT code, 2 runs (108 atoms): 144 to 244 s each on 8 vCPUs (AMD EPYC).", "RPBE stresses of the perfect crystal, for its lattice, in the DFT code (1 atoms): 5 s on 16 vCPUs (AMD EPYC).", "RPBE single point, with a search for lower electronic states, in the DFT code, 2 runs (108 atoms): 247 to 356 s each on 8 vCPUs (AMD EPYC).", "r²SCAN single point, with a search for lower electronic states, in the DFT code, 3 runs (150 atoms): 1,777 to 2,268 s each on 16 vCPUs (AMD EPYC, Intel Xeon).", "r²SCAN single point, with a search for lower electronic states, in the DFT code, 7 runs (150 atoms): 65 to 109 s each on one H100.", "PBEsol single point, with a search for lower electronic states, in the DFT code, 2 runs (150 atoms): 29 to 38 s each on one H100.", "PBEsol single point, with a search for lower electronic states, in the DFT code, 2 runs (150 atoms): 31 to 41 s each on one H200.", "RPBE single point, with a search for lower electronic states, in the DFT code, 2 runs (150 atoms): 28 to 40 s each on one H100.", "RPBE single point, with a search for lower electronic states, in the DFT code, 2 runs (150 atoms): 27 to 40 s each on one H200.", "r²SCAN relaxation (150 atoms): 25 s on one H200.", "r²SCAN relaxation, 3 runs (150 atoms): 15 to 18 s each on one H100."]}